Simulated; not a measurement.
{"reaction": "Al(CH3CH(CH3)O)(CH3)2 + SiH3OH → Al(OSiH3)(CH3)2 + CH3CH(CH3)OH", "site": "SiH3OH stands for a lone silanol, in its smallest model. The surface is silica.", "what": "Exchange. It breaks Al–O and H–O, and makes Al–O and H–O.", "abbreviations": {"CH3CH(CH3)O": "isopropoxide"}, "about": "In area-selective deposition, unwanted growth often starts at a few sites or flaws of the surface that should stay bare. This is one first reaction at such a site, of a precursor, a fragment of one, an inhibitor, a co-reactant or a by-product. The second reactant is a small molecule that stands for one site of a surface, and its other groups only cap the bonds that would go on into the solid. It's free in the gas, so it lacks the solid's stiffness, crowding and neighbouring sites, and a cap that bends round and binds can set a value or a trend. Each molecule is taken as a monomer, though some dimerise, as many of Al's do. The entropies and rates are those of two free molecules, so they don't give a chance of sticking to a surface. The reaction was listed by rule, so the same pair may react faster in another way, and its molecules may never have been made. A complex may be held by a cap, and needn't be the lowest. Formulas show which atoms were joined at the start, and no multiple bonds.", "method": {"program": "PySCF 2.15.1, in Gaussian basis sets with density fitting. Elements beyond Kr have scalar-relativistic core potentials, and lighter ones no relativity.", "search": "The learned potential OrbMol-v2 searched each molecule's shapes, conformers and spins. It sought the path from random guesses with the bonds half made, and by drawing the free molecules together, and followed each saddle down on both sides. Isomers of one complex are taken to interconvert freely.", "structures": "The lowest few forms of each molecule and the lowest path's saddles were relaxed in ωB97X-D3(BJ), in def2-TZVP with def2-SVP on C and H. So were that path's intermediates, and the reactants' complex and the deepest one where the potential binds them by over 34 kJ/mol, in one whole spin. That functional also gave the harmonic vibrations (by finite differences), the dipoles, the Mayer bond orders and the Hirshfeld charges, whose free atoms are spherical, spin-restricted Hartree–Fock ones.", "energies": "Single points on those structures in def2-TZVPD, with no counterpoise correction. ωB97M-V is the main method, and each molecule has the spin that is lowest in it. Open shells are unrestricted, and so is a singlet saddle, pair's complex or molecule with a partly filled d shell, where ωB97X-D3(BJ) finds that lower. Those states were tested for stability only in that functional, from which the others start. The d⁰ molecules of Cr, Ru and Os were tested too, unless a doubt says otherwise, but are taken as open shells only where all four functionals prefer that by 8 kJ/mol or more, since exact exchange favours it. Other singlet molecules are restricted and untested. r²SCAN has no exact exchange, and usually puts barriers too low. Spin–orbit coupling is left out, but for the levels of free O, OH and halogen atoms, which are from separate first-order PBE0 runs in our DFT code.", "CCSD(T)": "On restricted Hartree–Fock orbitals with a frozen core, in def2-TZVPP, plus MP2's change on going to def2-QZVPP. It isn't extrapolated to a complete basis. Transition metals' outer s and p shells, and the d shells of Ga to Br and In to I, are correlated in these valence bases with no counterpoise correction, which overbinds their saddles and complexes (by up to 26 kJ/mol, or 39%, in a few tests in MP2).", "thermal_terms": "Ideal gases at 1 bar, of rigid rotors with unscaled harmonic vibrations, each in one conformer. The entropy of modes under about 100 cm⁻¹ is damped by Grimme's formula. All the methods share these terms.", "rates": "Transition-state theory from the free reactants over each saddle, with Eckart's tunnelling. That is in series with their meeting, as hard spheres 5 Å across, and with the products' parting, by detailed balance with such a meeting (or for a single product, with its falling apart at kT/h). They're forward rates, in the limit of high pressure, with any complex in a steady state. An error of 10 kJ/mol changes one eightfold at 300 °C. The shared entropies' error can be tenfold too, and isn't in the spread."}, "known_errors": ["Against measurements on small molecules, ωB97M-V missed three of our five marks. Its reaction enthalpies are off by 7 kJ/mol on average (8%) in 27 cases with no transition metal, which passed, and by 20 (24%) in 14 with one, which missed. Its 16 rates of abstraction are off threefold on average, which passed. Its 12 other rates are off twentyfold, and their changes between like cases by 106%, which missed. The worst are its only two of transition metals: Ti(NMe2)4 with NH3 is ten million times too slow, for no known reason, and Fe(CO)4 with H2, which changes spin, 20,000 times too fast. Its 20 activation energies are off by 7 kJ/mol (42%), which missed. In that order CCSD(T), which lacks that Ti case, is off by 6%, 16%, elevenfold, eightfold and 21%. Four more cases have no calculated rate. Nearly all the rates are of silanes and germanes, and none is of Mo, W, Ru, Rh or Ir, nor of an exchange between centres, a silylation, an addition to an oxo or a transfer of O.", "In 47 random cases with a rate, most of them small, a separate search from other random starts gave one over ten times higher in 1 (2%), by 300,000 times, and over ten times lower in 2.", "DFT refines only the potential's lowest saddle for a stage, unless that fails. ", "No site's model was checked against a measurement on a surface. So a small difference between two sites may be chance."], "molecules": {"Al(CH3CH(CH3)O)(CH3)2": {"spin": "singlet", "reacting_bonds": ["Al–O 1.70 Å, order 1.14"], "charges_e": ["Al +0.61"], "dipole_D": 0.99, "symmetry_number": 1}, "SiH3OH": {"spin": "singlet", "reacting_bonds": ["H–O 0.96 Å, order 0.94"], "dipole_D": 1.35, "symmetry_number": 1}, "Al(OSiH3)(CH3)2": {"spin": "singlet", "reacting_bonds": ["Al–O 1.70 Å, order 1.10"], "charges_e": ["Al +0.65"], "dipole_D": 1.36, "symmetry_number": 1}, "CH3CH(CH3)OH": {"spin": "singlet", "reacting_bonds": ["H–O 0.96 Å, order 0.98"], "dipole_D": 1.7, "symmetry_number": 1}}, "reaction_enthalpy_at_298_K_kJ_mol": {"ωB97M-V": -23.9, "PW6B95-D3(BJ)": -25.4, "PBE0-D3(BJ)": -24.5, "r²SCAN-D4": -24.3, "CCSD(T)": -24.7, "range": "1.5 kJ/mol, 6% of their mean size", "signs": "agree"}, "of_which_zero_point_kJ_mol": 2.5, "reaction_entropy_at_298_K_J_mol_K": 9.8, "ωB97M-V_reaction_free_energy_at_1_bar_kJ_mol": {"100 °C": -27.4, "200 °C": -28.1, "300 °C": -28.7, "400 °C": -29.3}, "paths": [{"whole_spin": "singlet", "tries": 80, "path": "The lowest found. A lower one may exist.", "stages": [{"no_barrier": "On the potential the free reactants can fall together into the products' complex with no barrier. ωB97X-D3(BJ) single points at 21 places on that approach, from +3 to -135 kJ/mol over those molecules in their lowest spins, show none over 4 kJ/mol, though one between two of them wouldn't show, and that functional and basis tend to bind more than ωB97M-V does."}], "lowest_complexes_found": [{"what": "the products' complex", "enthalpy_over_the_free_reactants_at_298_K_kJ_mol": {"ωB97M-V": -118.7, "PW6B95-D3(BJ)": -118.3, "PBE0-D3(BJ)": -117.3, "r²SCAN-D4": -121.3, "range": "4.0 kJ/mol, 3% of their mean size", "signs": "agree"}, "entropy_at_298_K_J_mol_K": -169.2, "parting": ["Al–O 1.98 Å, order 0.47", "H–O 2.34 Å, order 0.02"], "forming": ["Al–O 1.75 Å, order 0.94", "H–O 0.97 Å, order 0.91"], "charge_on_the_first_reactants_atoms_e": 0.15}]}], "rates": {"no_saddle": "The methods enter only by the reaction's free energy, so their agreement says nothing of the rate's error.", "°C": [100, 200, 300, 400], "log10_rate_constant_cm3_per_molecule_and_s": {"hard spheres": [-9.4, -9.4, -9.3, -9.3]}, "ωB97M-V_log10_chance_per_collision": [0.0, 0.0, 0.0, 0.0], "ωB97M-V_limited_at_300_°C_by": "the reactants' meeting, so this is only a ceiling, and the need to line up can make the real rate far lower"}, "run_times": ["search over shapes, conformers and spins, with the learned potential OrbMol-v2, 4 runs (6 to 20 atoms): 14 to 70 s each on 4 vCPUs (AMD EPYC, Intel Xeon).", "ωB97X-D3(BJ) relaxations and vibrations, and single points in four functionals, in PySCF, 2 runs (14 to 20 atoms): 480 to 726 s each on 8 vCPUs (AMD EPYC).", "ωB97X-D3(BJ) relaxations and vibrations, and single points in four functionals, in PySCF, 2 runs (6 to 12 atoms): 55 to 201 s each on 4 vCPUs (AMD EPYC).", "search for a reaction's path, with the learned potential OrbMol-v2 (26 atoms): 416 s on 16 vCPUs (Intel Xeon).", "ωB97X-D3(BJ) single points along a path, in PySCF (26 atoms): 616 s on 8 vCPUs (Intel Xeon).", "ωB97X-D3(BJ) relaxation of a complex, its vibrations, and single points in four functionals, in PySCF, 2 runs (26 atoms): 2,188 to 2,346 s each on 8 vCPUs (AMD EPYC).", "CCSD(T) in a triple-zeta basis, and MP2 in that and a quadruple-zeta one, in PySCF (20 atoms): 2,099 s on 16 vCPUs (Intel Xeon).", "CCSD(T) in a triple-zeta basis, and MP2 in that and a quadruple-zeta one, in PySCF (6 atoms): 28 s on 4 vCPUs (AMD EPYC).", "CCSD(T) in a triple-zeta basis, and MP2 in that and a quadruple-zeta one, in PySCF, 2 runs (12 to 14 atoms): 253 to 495 s each on 8 vCPUs (AMD EPYC, Intel Xeon)."]}